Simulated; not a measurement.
{"formula": "Sc3NbPt12", "space_group": "P4/mmm", "property": "orbital make-up of the electronic states", "method": {"name": "r²SCAN, with Löwdin's projections of the states", "program": "our DFT code", "known_error": "In our tests on 61 crystals, our DFT code and VASP agreed within 0.05 eV on a centre and 1 point on a share nine times in ten, but another choice of orbitals often changes a share by 10 to 60% of itself, and typically moves a centre by 0.1 eV, or by 0.3 for an early metal's d and 0.7 for a metal's p."}, "notes": ["Our DFT code projects the states on free atoms' orbitals, made orthogonal by Löwdin's method, and our own script averages over energy, so counts and shares are approximate.", "A shell's centre is the mean energy of the middle 80% of its filled states, over all its element's atoms, and its marks are the means around their 10% and 90% points. Its count includes its share of the bonds, so a formally empty shell has one too.", "Energies are from the Fermi level, and states are counted down to −12 eV, or −17 for Sc 3d and Nb 4d. A shell may have gaps between its marks, so its centre is a mean and needn't be a level. Weight in a distant band can pull a mark far out, and the centre too.", "Densities of states are of both spins, and are converged to about 5%, except beside narrow peaks and in dips. Those at the Fermi level are averaged over about 0.1 eV, so beside a steep edge they take in its tail.", "The rest of the states lies in shells that aren't named, such as most elements' outer s, or in no orbital, as between the atoms. Most metals' empty p shells aren't projected on, so their neighbours' counts and shares take in part of that weight.", "The d shell of Sc is wide enough to take in part of the neighbours' states, so its weight in the filled states and at the Fermi level can be too high.", "These states are calculated without spin–orbit coupling, which would split Pt 5d."], "values": {"filled_shells": {"Sc 3d": {"electrons_per_atom": 1.8, "centre_eV": -3.2, "lower_mark_eV": -5.9, "upper_mark_eV": -0.8}, "Nb 4d": {"electrons_per_atom": 4.0, "centre_eV": -4.0, "lower_mark_eV": -6.7, "upper_mark_eV": -1.0}, "Pt 5d": {"electrons_per_atom": 8.9, "centre_eV": -3.56, "lower_mark_eV": -5.8, "upper_mark_eV": -1.2}}, "states_at_the_fermi_level_per_eV_per_atom": 0.46, "mean_states_per_eV_per_atom_in_ranges_from_the_fermi_level": {"−1.5 to 0 eV": 0.73, "−0.3 to 0 eV": 0.61, "0 to 0.3 eV": 0.3, "0 to 1.5 eV": 0.45}, "shares_at_the_fermi_level_percent": {"Pt 5d": 83, "Sc 3d": 4, "Nb 4d": 3, "the rest": 9}, "states_at_the_fermi_level_per_eV_per_atom_of_its_element": {"Sc 3d": 0.1, "Nb 4d": 0.22, "Pt 5d": 0.51}}, "structure": {"cell": {"a": 3.977, "c": 15.913}, "sites": [["Sc", "1a", 0, 0, 0], ["Sc", "2g", 0, 0, 0.2469], ["Nb", "1b", 0, 0, 0.5], ["Pt", "1c", 0.5, 0.5, 0], ["Pt", "1d", 0.5, 0.5, 0.5], ["Pt", "2h", 0.5, 0.5, 0.252], ["Pt", "4i", 0, 0.5, 0.1253], ["Pt", "4i", 0, 0.5, 0.3787]], "relaxed_in": "r²SCAN", "starting_structure": "a guess, made by putting other elements into a known structure and scaling its cell"}, "ground_state": {"method": "r²SCAN", "program": "our DFT code", "energy_above_hull_meV_per_atom": 0, "magnetic_order": "none"}, "notes_on_the_results": {"notes": ["Within 1.5 eV of the Fermi level the density of states, per eV and atom and averaged over about 0.1 eV, is highest (1.03) at +1.30 eV. It stays above half of that from +0.93 to +1.48 eV. Within 1.5 eV of the Fermi level it is lowest (0.17) at +0.55 eV."]}, "run_times": {"this_property": ["Our DFT code, r²SCAN single point with density of states (16 atoms, 243 k-points, 1,445-point k-mesh for the density of states): 75 s on 16 vCPUs (Intel Xeon)."]}}